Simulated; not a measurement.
{"material": "Fm-3m HfO₂(110) on Pna2₁ MgGeN₂(010)", "family": "junctions of semiconductors and insulators", "design": {"substrate": "MgGeN2", "film": "HfO2 Fm-3m", "fit": 1}, "method": "One abrupt interface between two stoichiometric slabs in vacuum, at 0 K, with the film strained to the substrate. Indices are on the axes of each space group's standard setting. Each crystal was relaxed beforehand in r²SCAN+rVV10 in VASP. The learned potential PET-MAD ranked its faces and endings, and with D3 chose the arrangement, and but for magnetic metals and some other magnets set the film's thinning and inner displacements and each slab's far face, which DFT holds as they are. r²SCAN+rVV10 in our DFT code (PAW, 480 eV, dipole correction) relaxed up to 6 Å on each side of the interface, and the same atoms of each slab alone, for up to three pairs of endings. The values are those of the pair with the highest work of separation less the cost of its two cuts, which is the potential's less what the bare slabs gain in DFT. Band edges are those of the unstrained bulk crystals in HSE06, plus any spin–orbit shift from r²SCAN in VASP, lined up by the atoms' potentials in each slab's middle, and followed to the interface along any field there.", "check_against_measurements": {"summary": "The valence offsets were compared with published measurements on 103 pairs, whatever face was measured, and the conduction offsets on 40, many of them derived from measured gaps. They were 0.91 and 0.93 eV off (root mean square). Half of the valence offsets were within 0.38 eV, but 19 missed by over 1 eV, and the worst by 3.9 eV. Sorted afterwards, those with a face that is said to be made neutral by a partly filled plane, or with a warning of a field, did no better than predicting no change, and those with a gap of over 6 eV were about 1.2 eV off. The work and the dipole are unchecked. About a fifth of the library was added after this comparison: most of its magnets, ordered alloys and semimetals, every crystal of over 24 atoms, and those with Pr, Nd or a noble gas.", "properties": {"valence offset": {"bar": "missed, with a mean error in a change of 0.92 eV, against a bar of 0.35 and 1.76 for predicting no change", "least_change_taken_as_resolved": "0.95 eV"}, "conduction offset": {"bar": "missed, with a mean error in a change of 0.70 eV, against a bar of 0.35 and 1.42 for predicting no change", "least_change_taken_as_resolved": "0.95 eV"}}}, "known_limit": "Our DFT code often warns that a k-mesh, which is shifted off Γ, lacks the crystal's symmetry. For 107 bulk crystals with that warning, the HSE06 gaps were within 0.1 eV of VASP's. Its effect on the slabs is untested.", "warnings": ["Nothing tests how far the two crystals would react in time, or whether this interface could be grown. Other faces, endings or oxygen contents can give very different values."], "caution": "Some of these results are doubtful; see the notes after them.", "substrate": {"formula": "MgGeN2", "space_group": "Pna2_1", "lattice_lengths_A": [5.491, 6.593, 5.162], "face": "(010)", "cells_in_the_ending": 1, "outer_planes_before_relaxing": "MgGeN₂, MgGeN₂ at 1.8 Å", "on_the_relaxed_bare_face": "each element's outermost atom lies at a depth of 0.0 Å for N, 0.2 Å for Mg and 0.4 Å for Ge", "hse06_gap_eV": 4.17, "r2scan_rvv10_gap_without_spin_orbit_coupling_eV": 3.33, "spin_orbit_coupling_included": true, "bare_ionisation_energy_eV": 6.53, "bare_electron_affinity_eV": 2.37}, "film": {"formula": "HfO2", "space_group": "Fm-3m", "lattice_lengths_A": [5.038, 5.038, 5.038], "face": "(110)", "cells_in_the_ending": 1, "outer_planes_before_relaxing": "HfO₂, HfO₂ at 1.8 Å", "on_the_relaxed_bare_face": "each element's outermost atom lies at a depth of 0.0 Å for O and 0.3 Å for Hf", "note": "The lattice lengths are the unstrained crystal's, and the bare levels the strained film's.", "hse06_gap_eV": 5.43, "r2scan_rvv10_gap_without_spin_orbit_coupling_eV": 4.29, "spin_orbit_coupling_included": true, "bare_ionisation_energy_eV": 6.71, "bare_electron_affinity_eV": 1.28}, "fit": "3 cells of HfO₂(110) on 2 of MgGeN₂(010), with [001] along [001], in 56.7 Å² and 195 atoms; the film is strained by +2.8% and +2.5% in the plane and −2.2% along its normal", "values": {"valence_offset_eV": -1.28, "conduction_offset_eV": -0.02, "work_of_separation_J_per_m2": 1.86, "shortest_distance_across_A": 1.77, "interface_dipole_eV": -1.1, "alignment": "between types I and II, as the two conduction edges are nearly level"}, "standard_errors": {}, "definitions": {"valence_offset_eV": "The film's valence edge less the substrate's.", "conduction_offset_eV": "The film's conduction edge less the substrate's.", "work_of_separation_J_per_m2": "The energy to part the interface into two relaxed slabs, with the film still strained.", "shortest_distance_across_A": "The shortest distance between an atom of the substrate and one of the film.", "interface_dipole_eV": "How far joining raises the film's levels against the substrate's, from where a common vacuum level puts them."}, "search": ["the learned potential PET-MAD, with D3's dispersion, relaxed 32 placings of 2 pairs of endings, and has a work of separation of 1.90 J/m² for this one", "MgGeN₂ ends, before relaxing and in one cell of its face, in MgGeN₂, MgGeN₂ at 1.8 Å", "HfO₂ ends, before relaxing and in one cell of its face, in HfO₂, HfO₂ at 1.8 Å"], "other_endings": ["in the same DFT with MgGeN₂ ending in another arrangement of the same planes, which ranks 0.10 J/m² behind: valence offset −1.57 eV, conduction offset −0.30 eV, dipole −1.35 eV and work of separation 1.87 J/m², with a bare ionisation energy of 6.50 eV for MgGeN₂ and O–Ge nearest across (its joined cell's furthest atom, of O, moved 1.30 Å; less sure, for a rearranged joined cell and the start of a reaction or of mixing)"], "bonding": "shortest distance across 1.77 Å (O–Ge, the film's atom first); contacts within 1.17 times their covalent radii and 0.7 Å of both atoms' shortest: O–Ge 1.8 per nm² at 1.77 Å, Hf–N 3.5 per nm² at 2.09–2.13 Å, O–Mg 3.5 per nm² at 2.09–2.11 Å", "structure": {"cell_A": [[5.162, 0.0, 0.0], [0.0, 10.981, 0.0], [0.0, 0.0, 51.84]], "symbols": "N Ge Mg N N Mg Ge N N Ge Mg N N Mg Ge N N Ge Mg N N Mg Ge N N Ge Mg N N Mg Ge N N Ge Mg N N Mg Ge N N Ge Mg N N Mg Ge N N Ge Mg N N Mg Ge N N Ge Mg N N Mg Ge N N Ge Mg N N Mg Ge N N Ge Mg N N Mg Ge N N Ge Mg N N Mg Ge N N Ge Mg N N Mg Ge N Hf O O Hf O O Hf O O Hf O O Hf O O Hf O O Hf O O Hf O O Hf O O Hf O O Hf O O Hf O O Hf O O Hf O O Hf O O Hf O O Hf O O Hf O O Hf O O Hf O O Hf O O Hf O O Hf O O Hf O O Hf O O Hf O O Hf O O Hf O O Hf O O Hf O O Hf O O Hf O O Hf O O", "substrate_atoms": 96, "positions_from_the_learned_potential_A": [[3.08, 2.25, 6.77], [2.46, 0.68, 7.21], [5.08, 2.25, 6.93], [0.71, 0.36, 7.05], [3.29, 5.14, 8.45], [2.57, 3.25, 8.5], [5.14, 5.09, 8.56], [0.48, 3.3, 8.67], [0.49, 0.56, 10.09], [5.11, 2.35, 10.2], [2.59, 0.47, 10.26], [3.26, 2.43, 10.32], [0.68, 3.08, 11.74], [5.16, 5.02, 11.84], [2.54, 3.15, 11.86], [3.07, 4.94, 11.97], [3.07, 2.2, 13.38], [2.54, 0.4, 13.49], [5.16, 2.28, 13.51], [0.68, 0.33, 13.62], [3.26, 5.16, 15.03], [2.58, 3.21, 15.14], [5.12, 5.09, 15.15], [0.49, 3.3, 15.27], [0.49, 0.55, 16.68], [5.12, 2.34, 16.79], [2.58, 0.47, 16.81], [3.26, 2.42, 16.91], [0.68, 3.08, 18.33], [5.16, 5.02, 18.43], [2.54, 3.15, 18.45], [3.07, 4.94, 18.57], [3.07, 2.2, 19.97], [2.54, 0.4, 20.09], [5.16, 2.28, 20.11], [0.69, 0.35, 20.2], [3.25, 5.2, 21.68], [2.55, 3.24, 21.65], [5.12, 5.12, 21.82], [0.46, 3.32, 21.84], [0.49, 0.56, 23.25], [5.08, 2.32, 23.32], [2.6, 0.34, 23.43], [3.22, 2.28, 23.36], [0.6, 3.12, 24.82], [5.15, 5.08, 25.23], [2.35, 3.17, 24.63], [3.11, 4.56, 25.37], [3.08, 7.74, 6.77], [2.46, 6.17, 7.21], [5.08, 7.74, 6.93], [0.71, 5.85, 7.05], [3.29, 10.63, 8.45], [2.57, 8.74, 8.5], [5.14, 10.58, 8.56], [0.48, 8.79, 8.67], [0.49, 6.05, 10.09], [5.11, 7.84, 10.2], [2.59, 5.96, 10.26], [3.26, 7.92, 10.32], [0.68, 8.57, 11.74], [5.16, 10.51, 11.84], [2.54, 8.64, 11.86], [3.07, 10.43, 11.97], [3.07, 7.69, 13.38], [2.54, 5.9, 13.49], [5.16, 7.77, 13.51], [0.68, 5.82, 13.62], [3.26, 10.65, 15.03], [2.58, 8.7, 15.14], [5.12, 10.58, 15.15], [0.49, 8.79, 15.27], [0.49, 6.04, 16.68], [5.12, 7.83, 16.79], [2.58, 5.96, 16.81], [3.26, 7.91, 16.91], [0.68, 8.57, 18.33], [5.16, 10.51, 18.43], [2.54, 8.64, 18.45], [3.07, 10.43, 18.57], [3.07, 7.69, 19.97], [2.54, 5.9, 20.09], [5.16, 7.77, 20.11], [0.68, 5.82, 20.24], [3.28, 10.65, 21.6], [2.57, 8.72, 21.65], [5.13, 10.57, 21.73], [0.51, 8.8, 21.79], [0.47, 6.07, 23.38], [5.15, 7.91, 23.36], [2.63, 6.05, 23.62], [3.31, 7.99, 23.35], [0.73, 8.78, 24.75], [0.14, 10.67, 25.12], [2.53, 8.76, 24.83], [3.1, 10.44, 25.32], [2.58, 10.94, 44.73], [3.89, 9.11, 45.01], [1.48, 9.11, 45.07], [0.06, 9.1, 43.51], [1.18, 10.94, 43.28], [3.83, 7.28, 43.2], [3.11, 7.27, 41.24], [4.68, 9.11, 41.46], [2.15, 9.11, 41.28], [0.49, 9.11, 39.62], [1.77, 7.28, 39.62], [4.38, 10.94, 39.61], [3.07, 7.28, 37.87], [4.35, 9.11, 37.87], [1.8, 9.11, 37.87], [0.49, 9.11, 36.13], [1.77, 7.28, 36.13], [4.38, 7.28, 36.13], [3.07, 7.28, 34.39], [4.35, 9.11, 34.39], [1.8, 9.11, 34.39], [0.49, 9.11, 32.65], [1.77, 7.28, 32.65], [4.38, 7.28, 32.64], [3.01, 7.44, 30.9], [4.3, 9.17, 30.85], [1.75, 9.14, 31.0], [0.51, 9.19, 29.25], [2.22, 7.91, 28.98], [4.83, 7.15, 29.39], [3.57, 7.19, 27.65], [4.44, 9.09, 27.61], [2.88, 7.35, 25.85], [2.58, 3.62, 44.73], [3.89, 1.79, 45.01], [1.48, 1.79, 45.07], [0.06, 1.78, 43.51], [1.18, 3.61, 43.28], [3.83, 10.94, 43.2], [3.11, 10.93, 41.24], [4.68, 1.79, 41.46], [2.15, 1.78, 41.28], [0.49, 1.79, 39.62], [1.77, 10.94, 39.62], [4.38, 3.62, 39.61], [3.07, 10.94, 37.87], [4.35, 1.79, 37.87], [1.8, 1.79, 37.87], [0.49, 1.79, 36.13], [1.77, 10.94, 36.13], [4.38, 10.94, 36.13], [3.07, 10.94, 34.39], [4.35, 1.79, 34.39], [1.8, 1.79, 34.39], [0.49, 1.79, 32.65], [1.77, 10.94, 32.65], [4.38, 10.94, 32.64], [3.1, 0.07, 30.91], [4.05, 1.85, 31.08], [1.52, 1.59, 30.73], [0.93, 1.63, 28.66], [2.03, 10.73, 28.85], [4.62, 0.16, 29.26], [3.49, 0.01, 27.31], [0.1, 0.79, 26.86], [2.57, 1.93, 27.27], [2.58, 7.28, 44.73], [3.89, 5.45, 45.01], [1.48, 5.45, 45.07], [0.06, 5.44, 43.51], [1.18, 7.28, 43.28], [3.83, 3.62, 43.2], [3.11, 3.61, 41.24], [4.68, 5.45, 41.46], [2.15, 5.44, 41.28], [0.49, 5.45, 39.62], [1.77, 3.62, 39.62], [4.38, 7.28, 39.61], [3.07, 3.62, 37.87], [4.35, 5.45, 37.87], [1.8, 5.45, 37.87], [0.49, 5.45, 36.13], [1.77, 3.62, 36.13], [4.38, 3.62, 36.13], [3.07, 3.62, 34.39], [4.35, 5.45, 34.39], [1.8, 5.45, 34.39], [0.49, 5.45, 32.65], [1.77, 3.62, 32.65], [4.38, 3.62, 32.64], [3.06, 3.59, 31.01], [4.47, 5.07, 30.75], [1.86, 5.59, 30.82], [0.63, 5.18, 29.13], [2.06, 3.5, 29.17], [4.81, 3.32, 28.61], [3.26, 3.91, 27.43], [4.81, 5.5, 27.24], [2.28, 5.58, 27.96]], "relaxed_positions_A": [[3.08, 2.25, 6.77], [2.46, 0.68, 7.21], [5.08, 2.25, 6.93], [0.71, 0.36, 7.05], [3.29, 5.14, 8.45], [2.57, 3.25, 8.5], [5.14, 5.09, 8.56], [0.48, 3.3, 8.67], [0.49, 0.56, 10.09], [5.11, 2.35, 10.2], [2.59, 0.47, 10.26], [3.26, 2.43, 10.32], [0.68, 3.08, 11.74], [5.16, 5.02, 11.84], [2.54, 3.15, 11.86], [3.07, 4.94, 11.97], [3.07, 2.2, 13.38], [2.54, 0.4, 13.49], [5.16, 2.28, 13.51], [0.68, 0.33, 13.62], [3.26, 5.16, 15.03], [2.58, 3.21, 15.14], [5.12, 5.09, 15.15], [0.49, 3.3, 15.27], [0.49, 0.55, 16.68], [5.12, 2.34, 16.79], [2.58, 0.47, 16.81], [3.26, 2.42, 16.91], [0.68, 3.08, 18.33], [5.16, 5.02, 18.43], [2.54, 3.15, 18.45], [3.07, 4.94, 18.57], [3.07, 2.2, 19.97], [2.54, 0.4, 20.09], [5.16, 2.28, 20.11], [0.69, 0.34, 20.21], [3.25, 5.19, 21.69], [2.55, 3.24, 21.66], [5.11, 5.12, 21.82], [0.46, 3.32, 21.85], [0.49, 0.56, 23.27], [5.09, 2.32, 23.33], [2.59, 0.36, 23.44], [3.23, 2.29, 23.38], [0.61, 3.13, 24.83], [5.16, 5.08, 25.23], [2.36, 3.17, 24.66], [3.12, 4.55, 25.43], [3.08, 7.74, 6.77], [2.46, 6.17, 7.21], [5.08, 7.74, 6.93], [0.71, 5.85, 7.05], [3.29, 10.63, 8.45], [2.57, 8.74, 8.5], [5.14, 10.58, 8.56], [0.48, 8.79, 8.67], [0.49, 6.05, 10.09], [5.11, 7.84, 10.2], [2.59, 5.96, 10.26], [3.26, 7.92, 10.32], [0.68, 8.57, 11.74], [5.16, 10.51, 11.84], [2.54, 8.64, 11.86], [3.07, 10.43, 11.97], [3.07, 7.69, 13.38], [2.54, 5.9, 13.49], [5.16, 7.77, 13.51], [0.68, 5.82, 13.62], [3.26, 10.65, 15.03], [2.58, 8.7, 15.14], [5.12, 10.58, 15.15], [0.49, 8.79, 15.27], [0.49, 6.04, 16.68], [5.12, 7.83, 16.79], [2.58, 5.96, 16.81], [3.26, 7.91, 16.91], [0.68, 8.57, 18.33], [5.16, 10.51, 18.43], [2.54, 8.64, 18.45], [3.07, 10.43, 18.57], [3.07, 7.69, 19.97], [2.54, 5.9, 20.09], [5.16, 7.77, 20.11], [0.68, 5.82, 20.25], [3.27, 10.65, 21.61], [2.57, 8.72, 21.66], [5.13, 10.56, 21.74], [0.51, 8.79, 21.8], [0.46, 6.06, 23.39], [5.13, 7.91, 23.37], [2.61, 6.04, 23.58], [3.29, 7.98, 23.37], [0.7, 8.77, 24.78], [0.15, 10.67, 25.14], [2.5, 8.75, 24.84], [3.09, 10.44, 25.35], [2.61, 10.94, 44.75], [3.92, 9.11, 45.03], [1.51, 9.1, 45.08], [0.09, 9.1, 43.52], [1.21, 10.93, 43.29], [3.86, 7.28, 43.21], [3.14, 7.27, 41.26], [4.72, 9.11, 41.48], [2.18, 9.1, 41.29], [0.52, 9.11, 39.63], [1.8, 7.27, 39.63], [4.41, 10.94, 39.63], [3.1, 7.28, 37.89], [4.38, 9.1, 37.89], [1.83, 9.11, 37.89], [0.52, 9.11, 36.15], [1.8, 7.27, 36.15], [4.41, 7.28, 36.15], [3.1, 7.28, 34.4], [4.38, 9.1, 34.4], [1.83, 9.11, 34.4], [0.52, 9.11, 32.66], [1.8, 7.27, 32.66], [4.41, 7.28, 32.66], [3.04, 7.43, 30.89], [4.32, 9.17, 30.88], [1.77, 9.13, 31.02], [0.53, 9.19, 29.28], [2.24, 7.91, 29.0], [4.85, 7.16, 29.43], [3.6, 7.19, 27.66], [4.46, 9.1, 27.65], [2.87, 7.38, 25.91], [2.61, 3.62, 44.75], [3.92, 1.79, 45.03], [1.51, 1.78, 45.08], [0.09, 1.78, 43.52], [1.21, 3.61, 43.29], [3.86, 10.94, 43.21], [3.14, 10.93, 41.26], [4.72, 1.79, 41.48], [2.18, 1.78, 41.29], [0.52, 1.79, 39.63], [1.8, 10.94, 39.63], [4.41, 3.61, 39.63], [3.1, 10.94, 37.89], [4.38, 1.78, 37.89], [1.83, 1.78, 37.89], [0.52, 1.79, 36.15], [1.8, 10.94, 36.15], [4.41, 10.94, 36.15], [3.1, 10.94, 34.4], [4.38, 1.78, 34.4], [1.83, 1.78, 34.4], [0.52, 1.79, 32.66], [1.8, 10.94, 32.66], [4.41, 10.94, 32.66], [3.13, 0.06, 30.9], [4.05, 1.85, 31.12], [1.52, 1.57, 30.76], [0.93, 1.63, 28.69], [2.04, 10.72, 28.87], [4.64, 0.16, 29.31], [3.49, 0.01, 27.32], [0.09, 0.82, 26.9], [2.58, 1.92, 27.33], [2.61, 7.28, 44.75], [3.92, 5.45, 45.03], [1.51, 5.44, 45.08], [0.09, 5.44, 43.52], [1.21, 7.27, 43.29], [3.86, 3.62, 43.21], [3.14, 3.61, 41.26], [4.72, 5.45, 41.48], [2.18, 5.44, 41.29], [0.52, 5.45, 39.63], [1.8, 3.61, 39.63], [4.41, 7.28, 39.63], [3.1, 3.62, 37.89], [4.38, 5.44, 37.89], [1.83, 5.45, 37.89], [0.52, 5.45, 36.15], [1.8, 3.61, 36.15], [4.41, 3.61, 36.15], [3.1, 3.62, 34.4], [4.38, 5.44, 34.4], [1.83, 5.45, 34.4], [0.52, 5.45, 32.66], [1.8, 3.61, 32.66], [4.41, 3.61, 32.66], [3.09, 3.6, 31.0], [4.49, 5.1, 30.79], [1.88, 5.59, 30.86], [0.65, 5.19, 29.15], [2.05, 3.49, 29.2], [4.8, 3.33, 28.69], [3.27, 3.91, 27.45], [4.85, 5.5, 27.27], [2.34, 5.58, 28.03]], "largest_force_eV_per_A": 0.013}, "notes_on_the_results": {"warnings": ["The joined cell has rearranged, moving an atom of O in HfO₂ by 2.5 Å, and another search could end elsewhere.", "The crystals have begun to react or mix, and the values include that. These atoms have lost at least half of their shortest bonds to their own crystal, and are bonded to the other: 1 O of HfO₂ (from Hf to Ge)."]}, "run_times": ["structure search with the learned potential PET-MAD and D3 (195 atoms): 965 s on 16 vCPUs (AMD EPYC).", "r²SCAN+rVV10 potentials and edges of a bulk crystal in our DFT code, 2 runs (3 to 16 atoms): 7 to 9 s each on 16 vCPUs (AMD EPYC, Intel Xeon).", "HSE06 band edges of a bulk crystal in our DFT code, 2 runs (3 to 16 atoms): 8 to 14 s each on 16 vCPUs (AMD EPYC, Intel Xeon).", "r²SCAN+rVV10 relaxation of a slab in our DFT code, 5 runs (96 to 195 atoms): 67 to 1,029 s each on 16 vCPUs (AMD EPYC, Intel Xeon).", "r²SCAN+rVV10 single point of a slab in our DFT code, 5 runs (96 to 195 atoms): 42 to 290 s each on 16 vCPUs (AMD EPYC, Intel Xeon)."]}